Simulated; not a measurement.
{"formula": "Nb3Mo3Si2", "space_group": "R32", "property": "orbital make-up of the electronic states", "method": {"name": "r²SCAN, with Löwdin's projections of the states", "program": "our DFT code", "known_error": "In our tests on 61 crystals, our DFT code and VASP agreed within 0.05 eV on a centre and 1 point on a share nine times in ten, but another choice of orbitals often changes a share by 10 to 60% of itself, and typically moves a centre by 0.1 eV, or by 0.3 for an early metal's d and 0.7 for a metal's p."}, "notes": ["Our DFT code projects the states on free atoms' orbitals, made orthogonal by Löwdin's method, and our own script averages over energy, so counts and shares are approximate.", "A shell's centre is the mean energy of the middle 80% of its filled states, over all its element's atoms, and its marks are the means around their 10% and 90% points. Its count includes its share of the bonds, so a formally empty shell has one too.", "Energies are from the Fermi level, and states are counted down to −17 eV. A shell may have gaps between its marks, so its centre is a mean and needn't be a level. Weight in a distant band can pull a mark far out, and the centre too.", "Densities of states are of both spins, and are converged to about 5%, except beside narrow peaks and in dips. Those at the Fermi level are averaged over about 0.1 eV, so beside a steep edge they take in its tail.", "The rest of the states lies in shells that aren't named, such as most elements' outer s, or in no orbital, as between the atoms. Most metals' empty p shells aren't projected on, so their neighbours' counts and shares take in part of that weight."], "structure": {"cell": {"a": 7.047, "c": 8.645}, "sites": [["Nb", "9d", 0.2516, 0, 0], ["Mo", "9e", 0.7514, 0, 0.5], ["Si", "6c", 0, 0, 0.2499]], "relaxed_in": "r²SCAN", "starting_structure": "a guess, made by putting other elements into another crystal's structure, and relaxing or resizing it with learned potentials"}, "values": {"filled_shells": {"Nb 4d": {"electrons_per_atom": 4.3, "centre_eV": -2.47, "lower_mark_eV": -5.2, "upper_mark_eV": -0.6}, "Mo 4d": {"electrons_per_atom": 5.3, "centre_eV": -2.44, "lower_mark_eV": -4.7, "upper_mark_eV": -0.7}, "Si 3p": {"electrons_per_atom": 2.8, "centre_eV": -3.77, "lower_mark_eV": -5.3, "upper_mark_eV": -1.3}}, "states_at_the_fermi_level_per_eV_per_atom": 0.35, "mean_states_per_eV_per_atom_in_ranges_from_the_fermi_level": {"−1.5 to 0 eV": 0.93, "−0.3 to 0 eV": 0.29, "0 to 0.3 eV": 0.39, "0 to 1.5 eV": 0.44}, "shares_at_the_fermi_level_percent": {"Mo 4d": 52, "Nb 4d": 36, "Si 3p": 6, "the rest": 6}, "states_at_the_fermi_level_per_eV_per_atom_of_its_element": {"Nb 4d": 0.33, "Mo 4d": 0.48, "Si 3p": 0.081}}, "ground_state": {"method": "r²SCAN", "program": "our DFT code", "energy_above_hull_meV_per_atom": 39, "magnetic_order": "none"}, "notes_on_the_results": {"notes": ["Within 1.5 eV of the Fermi level the density of states, per eV and atom and averaged over about 0.1 eV, is highest (1.37) at −0.75 eV. It stays above half of that from −1.58 to −0.43 eV, which reaches beyond those 1.5 eV. Within 1.5 eV of the Fermi level it is lowest (0.27) at −0.20 eV."]}, "run_times": {"this_property": ["Our DFT code, r²SCAN single point with density of states (8 atoms, 7×7×7 k-mesh, 13×13×13 k-mesh for the density of states): 21 s on 16 vCPUs (AMD EPYC)."]}}